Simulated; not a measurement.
{"formula": "La6RhGe2S14", "space_group": "P1", "property": "effective masses", "method": {"name": "r²SCAN without spin–orbit coupling or phonons, as the bare bands' conductivity masses, averaged over each edge's carriers at 300 K", "program": "The DFT code and BoltzTraP2 26.3.1", "known_error": "We have no test on magnets or on bands as narrow as its holes', whose masses depend strongly on the functional, and whose real carriers often hop as small polarons."}, "notes": ["A carrier's mass is the harmonic mean over directions.", "The distance to the next band is the least at one k-point, among the states within 0.1 eV of the edge.", "A density-of-states mass is that of one band with both spins which would hold as many carriers.", "The moments are held in their order, which a real crystal may have lost at 300 K. Another order, even of nearly the same energy, can halve or double a heavy mass.", "Coordinates of k are in the reciprocal axes of the conventional cell.", "The remaining notes are on the crystal's structure and ground state.", "r²SCAN can choose the wrong magnetic order, or give one to a crystal that really has none."], "caution": "Some of these results are doubtful; see the notes after them.", "values": {"electron_mass_mₑ": 2.6, "electron_masses_by_direction_mₑ": {"at 6° from the normal to the bc plane": 1.8, "at 2° from b": 2.1, "at 7° from the normal to the ab plane": 7.5}, "electron_density_of_states_mass_mₑ": 1.5, "effective_density_of_conduction_states_at_300_K_per_cm3": 4.7e+19, "conduction_bottom_at": "zone-boundary point k = (0.5, 0.5, −0.5)", "distance_to_the_next_conduction_band_of_its_spin_eV": 0.57, "distance_to_the_conduction_bottom_of_the_other_spin_eV": 0.19, "hole_mass_mₑ": 5.6, "hole_masses_by_direction_mₑ": {"at 16° from [1−1−1]": 3.8, "at 15° from [110]": 5.6, "at 20° from [101]": 10}, "hole_density_of_states_mass_mₑ": 3.0, "effective_density_of_valence_states_at_300_K_per_cm3": 1.3e+20, "valence_top_at": "zone-boundary point k = (0, 0.5, 0)", "distance_to_the_next_valence_band_of_its_spin_eV": 0.87, "distance_to_the_valence_top_of_the_other_spin_eV": 0.79}, "structure": {"cell": {"a": 5.864, "b": 10.227, "c": 10.358, "alpha": 119.18, "beta": 90.44, "gamma": 90}, "sites": [["La", "1a", 0, 0, 0], ["La", "1a", 0.0005, 0.5823, 0.4877], ["La", "1a", 0.4948, 0.4638, 0.7231], ["La", "1a", 0.4973, 0.3524, 0.1325], ["La", "1a", 0.4992, 0.8772, 0.2357], ["La", "1a", 0.9972, 0.1073, 0.5872], ["Rh", "1a", 0.2654, 0.2303, 0.361], ["Ge", "1a", 0.413, 0.8996, 0.6937], ["Ge", "1a", 0.918, 0.5608, 0.0293], ["S", "1a", 0.0169, 0.3973, 0.621], ["S", "1a", 0.0376, 0.3129, 0.213], ["S", "1a", 0.0383, 0.9987, 0.2749], ["S", "1a", 0.2651, 0.8169, 0.469], ["S", "1a", 0.2657, 0.7519, 0.7735], ["S", "1a", 0.2665, 0.126, 0.8346], ["S", "1a", 0.2896, 0.5652, 0.0322], ["S", "1a", 0.4847, 0.4632, 0.4435], ["S", "1a", 0.4872, 0.1518, 0.5143], ["S", "1a", 0.5079, 0.0624, 0.1033], ["S", "1a", 0.7688, 0.7123, 0.9543], ["S", "1a", 0.7701, 0.3339, 0.8863], ["S", "1a", 0.7725, 0.6408, 0.2538], ["S", "1a", 0.7848, 0.8958, 0.6902]], "relaxed_in": "r²SCAN", "starting_structure": "a guess, made by putting other elements into another crystal's structure, and relaxing or resizing it with learned potentials"}, "ground_state": {"method": "r²SCAN", "program": "dft", "energy_above_hull_meV_per_atom": 1, "magnetic_order": "ferromagnetic", "kind_of_order_is_decided_in_this_method": false}, "notes_on_the_results": {"notes": ["The gap of these bands, 0.76 eV, is well under HSE06's, 1.60, so their edges may be other states than the real ones, or have other shapes.", "The remaining notes are on the crystal's structure and ground state.", "The crystal's relaxation began in space group P3 with 23 atoms in the primitive cell, and didn't keep that symmetry.", "The magnetic order is undecided, since the lowest states are too close to rank with confidence.", "Without a U, the gap in r²SCAN of a compound with moments on an open d shell can be several times too narrow.", "The ground state leaves out spin–orbit coupling, which is strong on Rh, and can change or remove the moments, and with them the order and any gap."]}, "run_times": {"this_property": ["r²SCAN single point with band energies, 5 runs (23 atoms, 96 k-points, spin-polarised): from 1.7 min (bands at 52 k-points) to 5.1 min (bands at 320 k-points) on 16 vCPUs (AMD EPYC), summing to 18 min.", "BoltzTraP2, band interpolation and Boltzmann transport (23 atoms, 5 bands, 468 irreducible k-points): 4 s on 4 vCPUs (AMD EPYC).", "Together these used 4.8 vCPU-hours."]}}